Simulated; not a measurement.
{"property": "binding of a point defect to a dislocation", "host": "Au", "host_structure": "fcc", "dislocation": "1/2⟨110⟩ edge dislocation", "burgers_vector": "1/2⟨110⟩, 2.89 Å long", "line": "⟨112⟩", "glide_plane": "{111}", "defect": "Au vacancy", "series": ["Substitutes for Au, and its vacancy, at the 1/2⟨110⟩ edge dislocation in Au, by defect", "Au vacancy at the dislocations of Au, by dislocation", "A vacancy at the 1/2⟨110⟩ edge dislocation in fcc elements, by host"], "definition": "The defect's energy in the perfect crystal less that at its best place found at the core, each over the same cell without it, so that a positive value means attraction. The defect is defined by the atoms added and removed, and may take any shape.", "cell": "A periodic cell of 744 atoms, 10.0 Å long along the line, has two straight dislocations of opposite sign. Each lies 26 Å from the nearest other, and the cell was strained to cancel its mean normal stresses across the line, which leaves shear stresses of up to 0.5 GPa. Like dislocations repeat every 45 Å on a glide plane, which makes a split or spread core narrower than a lone one. One dislocation takes the defect.", "method": "Plane-wave PAW DFT in our DFT code, at 0 K, with no vibrations or spin–orbit coupling. Every run has a cutoff of 330 eV (the middle of its fade, and below the program's default for many elements), with our DFT code's larger frozen core for Au, and Gaussian smearing of 0.25 eV. PBEsol relaxed the structures, at its own lattice. The values in r²SCAN and RPBE are single points on those, scaled to each one's own volume. Each supercell's energy follows our DFT code's search for lower electronic states, magnetic ones included. The reference is a perfect supercell of 288 atoms with the same length along the line. Forces are under 0.02 eV/Å, with the atoms over 12 Å across the line from the defect held, on a 1×1×2 k-mesh that is shifted by a quarter step. Half-shifted meshes of 2×2×6 and 3×3×6 in the two cells, run from the same moments with no new search, change PBEsol's binding by -0.06 eV, which is added to each method's value. They also decide between places within 0.08 eV.", "search": "At the core the learned potential PET-MAD made 38 relaxations, from unlike sites and from random leaps. DFT relaxed 4 structures: the lowest of those and some sites picked for their strain or bonding. The perfect crystal was searched likewise, with 1 in DFT.", "known_errors": "This kind of calculation narrowly missed its check against measurements. r²SCAN gave 9 of 13 bindings within a factor of 1.5 (median error 18%), while H in Al, N in Fe, O in Ta and Ag in Al were 36 to 70% too weak. Differences between like cases had 13 of 16 signs right, but a median error of 53%, where 50% was allowed. That covers only the hosts Al, Fe, Ni, Cu, Ag, Ta and W. In a test with embedded-atom potentials, this cell bound a vacancy 16% more strongly in Al and 26% more strongly in Cu than a cell over twice as wide. In 5 DFT repeats, a line at least half as long again changed the binding by 0.015 eV (3%) on average. In 11 random cases, a search twice as wide and from another seed changed none by over 0.03 eV (3%). On nine bindings in Al, Cu, Mo and W, eight of them in smaller cells, r²SCAN in VASP differed by 0.012 eV (2%) on average, and by at most 0.035 eV (9%). On 27 in Al, Nb and Ta it differed by 0.029 eV (4%) on average, and most for Fe, whose moments differed too: by 0.12 eV (14%) in Ta, and by 0.23 eV in Nb, where our DFT code found no binding. In 58 tests of r²SCAN, PBEsol and RPBE on small cells, these settings gave forces within 0.5% of those at 600 eV with the default cores.", "binding_energy_eV": {"PBEsol": 0.09, "r²SCAN": 0.05, "RPBE": 0.02}, "agreement": "At least one is within 0.03 eV of zero, so the sign is unsure. They span 0.07 eV, or 131% of their mean size.", "by_place": {"about": "PBEsol's binding at each unlike place that it relaxed, on the relaxations' mesh, plus the finer meshes' change of the best place's binding. So the other rows can be 0.1 eV off.", "columns": ["x from the core's middle (Å)", "y", "the clean site's volume (% over the crystal's)", "nearest atoms", "binding (eV)"], "rows": [[-5.6, -0.8, -1.3, "11 Au at 2.61–2.95 Å from the defect's middle", 0.09], [-4.2, -0.9, -1.4, "11 Au at 2.57–2.96 Å from the defect's middle", 0.09], [15.3, -0.4, 0.0, "12 Au at 2.78–2.85 Å from the defect's middle", -0.01, "between the dislocations"]]}, "structures_in_PBEsol": {"about": "Of the main states. Atoms are given in Å from the middle of the defect, with z along the line, and at the core y normal to {111}. The crystal's nearest neighbours are 2.89 Å apart.", "clean_core": {"atoms_unlike_the_crystal's_by_common_neighbour_analysis_in_5.00_ang_of_line": {"hcp": 10, "other": 9}}, "at_the_core": {"ang_from_the_core's_middle": 5.6, "side": "the extra half-plane's (compressed)", "clean_site's_Voronoi_volume_percent_over_the_crystal's": -1.3, "nearest_atoms": "11 Au at 2.61–2.95 Å from the defect's middle", "ang_off_its_site": 0.0, "host_atoms_that_moved_over_0.3_bonds": 0, "moment_added_to_the_cell_muB": 0.0, "atoms": ["Au -2.60 0.15 0.15", "Au 2.61 0.02 -0.18", "Au 1.30 0.00 2.30", "Au -0.66 2.29 1.16", "Au -1.30 0.07 -2.33", "Au 0.83 2.29 -1.25", "Au 1.27 -2.36 -0.85", "Au -1.50 -2.29 -0.76", "Au -0.11 -2.36 1.66", "Au -1.38 0.02 2.60", "Au 1.39 -0.05 -2.60", "Au -2.23 2.49 -1.35", "Au 2.39 2.39 1.27", "Au 2.69 -2.41 1.59", "Au -0.11 -2.40 -3.31", "Au -2.91 -2.26 1.76"]}, "in_the_perfect_crystal": {"nearest_atoms": "12 Au at 2.82–2.84 Å from the defect's middle", "ang_off_its_site": 0.0, "host_atoms_that_moved_over_0.3_bonds": 0, "moment_added_to_the_cell_muB": 0.0, "atoms": ["Au -2.82 0.00 -0.01", "Au 2.82 0.00 0.00", "Au 0.00 -2.31 1.62", "Au -1.41 2.30 0.82", "Au 1.41 -2.30 -0.83", "Au -1.41 0.00 2.45", "Au 1.41 0.00 2.45", "Au -1.41 -2.30 -0.83", "Au 1.41 2.31 0.82", "Au 0.00 2.31 -1.63", "Au -1.41 0.00 -2.46", "Au 1.42 0.00 -2.46", "Au 2.87 -2.35 1.65", "Au -2.87 -2.35 1.65", "Au -2.87 2.35 -1.66", "Au 2.87 2.35 -1.66", "Au 0.00 2.34 3.33", "Au 0.00 -2.34 -3.34"]}}, "run_times": ["PBEsol relaxation of the host alone in the dipole's cell, with a search for lower electronic states, in our DFT code (744 atoms): 308 s on one H100.", "a search of a defect's sites and shapes, with the learned potential PET-MAD, 2 runs (288 to 744 atoms): 156 to 160 s each on 16 vCPUs (AMD EPYC, Intel Xeon).", "PBEsol relaxation of the defect in the dipole's cell, with a search for lower electronic states, in our DFT code, 4 runs (743 atoms): 225 to 237 s each on one H100.", "PBEsol single point of the host alone in the dipole's cell, on a finer mesh, in our DFT code (744 atoms): 249 s on one H100.", "PBEsol single point of the defect in the dipole's cell, on a finer mesh, in our DFT code, 2 runs (743 atoms): 269 to 273 s each on one H100.", "r²SCAN single point of the defect in the dipole's cell, with a search for lower electronic states, in our DFT code (743 atoms): 328 s on one H100.", "r²SCAN single point of the host alone in the dipole's cell, with a search for lower electronic states, in our DFT code (744 atoms): 338 s on one H100.", "RPBE single point of the defect in the dipole's cell, with a search for lower electronic states, in our DFT code (743 atoms): 204 s on one H100.", "RPBE single point of the host alone in the dipole's cell, with a search for lower electronic states, in our DFT code (744 atoms): 200 s on one H100.", "PBEsol relaxation of the host alone in the perfect supercell, with a search for lower electronic states, in our DFT code (288 atoms): 30 s on one H100.", "PBEsol relaxation of the defect in the perfect supercell, with a search for lower electronic states, in our DFT code (287 atoms): 31 s on one H100.", "PBEsol single point of the host alone in the perfect supercell, on a finer mesh, in our DFT code (288 atoms): 30 s on one H100.", "PBEsol single point of the defect in the perfect supercell, on a finer mesh, in our DFT code (287 atoms): 31 s on one H100.", "r²SCAN single point of the defect in the perfect supercell, with a search for lower electronic states, in our DFT code (287 atoms): 42 s on one H100.", "r²SCAN single point of the host alone in the perfect supercell, with a search for lower electronic states, in our DFT code (288 atoms): 42 s on one H100.", "RPBE single point of the defect in the perfect supercell, with a search for lower electronic states, in our DFT code (287 atoms): 28 s on one H100.", "RPBE single point of the host alone in the perfect supercell, with a search for lower electronic states, in our DFT code (288 atoms): 31 s on one H100."]}